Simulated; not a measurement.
{"property": "binding of a point defect to a dislocation", "host": "Ru", "host_structure": "hcp", "dislocation": "basal ⟨a⟩ edge dislocation", "burgers_vector": "1/3⟨11-20⟩, 2.69 Å long", "line": "⟨1-100⟩", "glide_plane": "(0001)", "defect": "interstitial Cl", "series": ["Interstitials at the basal ⟨a⟩ edge dislocation in Ru, by defect", "Interstitial Cl at the dislocations of Ru, by dislocation", "Interstitial Cl at the basal ⟨a⟩ edge dislocation in hcp elements, by host"], "definition": "The defect's energy in the perfect crystal less that at its best place found at the core, each over the same cell without it, so that a positive value means attraction. The defect is defined by the atoms added and removed, and may take any shape.", "cell": "A periodic cell of 744 atoms, 9.3 Å long along the line, has two straight dislocations of opposite sign. Each lies 23 Å from the nearest other, and the cell was strained to cancel its mean normal stresses across the line, which leaves shear stresses of up to 1.7 GPa. Like dislocations repeat every 42 Å on a glide plane, which makes a split or spread core narrower than a lone one. One dislocation takes the defect.", "method": "Plane-wave PAW DFT in our DFT code, at 0 K, with no vibrations or spin–orbit coupling. Every run has a cutoff of 330 eV (the middle of its fade, and below the program's default for many elements), with our DFT code's larger frozen core for Ru, and Gaussian smearing of 0.25 eV. PBEsol relaxed the structures, at its own lattice. The values in r²SCAN and RPBE are single points on those, scaled to each one's own volume. Each supercell's energy follows our DFT code's search for lower electronic states, magnetic ones included. The reference is a perfect supercell of 256 atoms with the same length along the line. Forces are under 0.02 eV/Å, with the atoms over 11 Å across the line from the defect held, on a 1×1×2 k-mesh that is shifted by a quarter step. Half-shifted meshes of 2×2×6 and 3×3×7 in the two cells, run from the same moments with no new search, change PBEsol's binding by +0.05 eV, which is added to each method's value. They also decide between places within 0.08 eV.", "search": "At the core the learned potential PET-MAD made 72 relaxations, from unlike hollows and other places and from random leaps. DFT relaxed 3 structures: the lowest of those. The perfect crystal was searched likewise, with 3 in DFT.", "known_errors": "This kind of calculation narrowly missed its check against measurements. r²SCAN gave 9 of 13 bindings within a factor of 1.5 (median error 18%), while H in Al, N in Fe, O in Ta and Ag in Al were 36 to 70% too weak. Differences between like cases had 13 of 16 signs right, but a median error of 53%, where 50% was allowed. That covers only the hosts Al, Fe, Ni, Cu, Ag, Ta and W. In a test with embedded-atom potentials, this cell bound a vacancy 35% more strongly in Mg and 9% more strongly in Zr than a cell over twice as wide. In 5 DFT repeats, a line at least half as long again changed the binding by 0.015 eV (3%) on average. In 11 random cases, a search twice as wide and from another seed changed none by over 0.03 eV (3%). On nine bindings in Al, Cu, Mo and W, eight of them in smaller cells, r²SCAN in VASP differed by 0.012 eV (2%) on average, and by at most 0.035 eV (9%). On 27 in Al, Nb and Ta it differed by 0.029 eV (4%) on average, and most for Fe, whose moments differed too: by 0.12 eV (14%) in Ta, and by 0.23 eV in Nb, where our DFT code found no binding. In 58 tests of r²SCAN, PBEsol and RPBE on small cells, these settings gave forces within 0.5% of those at 600 eV with the default cores.", "binding_energy_eV": {"PBEsol": 5.38, "r²SCAN": 5.54, "RPBE": 5.1}, "agreement": "All find attraction. They span 0.44 eV, or 8% of their mean size.", "by_place": {"about": "PBEsol's binding at each unlike place that it relaxed, on the relaxations' mesh, plus the finer meshes' change of the best place's binding. So the other rows can be 0.1 eV off.", "columns": ["x from the core's middle (Å)", "y", "the clean site's volume (% over the crystal's)", "nearest atoms", "binding (eV)"], "rows": [[-1.1, 2.0, 7.3, "7 Ru at 2.23–2.64 Å", 5.38], [-1.1, 1.6, 5.9, "6 Ru at 2.23–2.53 Å", 5.21], [0.1, 2.2, 7.5, "7 Ru at 2.23–2.76 Å", 5.13]]}, "structures_in_PBEsol": {"about": "Of the main states. Atoms are given in Å from the guest, with z along the line, and at the core y normal to (0001). The crystal's nearest neighbours are 2.66 Å apart. An interstitial's clean site is the six nearest atoms of the clean cell. A Löwdin charge depends on its basis, and suits only a comparison of the two places.", "clean_core": {"atoms_unlike_the_crystal's_by_common_neighbour_analysis_in_4.66_ang_of_line": {"fcc": 4, "other": 10}}, "at_the_core": {"ang_from_the_core's_middle": 2.3, "side": "away from the extra half-plane (stretched)", "clean_site's_Voronoi_volume_percent_over_the_crystal's": 7.3, "nearest_atoms": "7 Ru at 2.23–2.64 Å", "host_atoms_that_moved_over_0.3_bonds": 0, "Lowdin_charge_e": 0.26, "moment_added_to_the_cell_muB": 0.0, "atoms": ["Cl 0.00 0.00 0.00", "Ru -0.01 -0.34 2.20", "Ru 2.06 -0.37 -0.89", "Ru -2.09 -0.26 -0.91", "Ru -0.15 1.79 -1.59", "Ru 1.59 1.77 0.78", "Ru -1.70 1.84 0.78", "Ru 0.02 -2.56 0.63", "Ru -0.58 -0.31 -3.18", "Ru -1.20 -2.52 -1.72", "Ru 1.22 -2.55 -1.77", "Ru -2.47 -2.43 0.61", "Ru 2.50 -2.52 0.62", "Ru 3.26 -0.25 1.54", "Ru -3.37 -0.17 1.50", "Ru -0.09 1.88 3.23", "Ru 3.03 1.87 -1.61"]}, "in_the_perfect_crystal": {"nearest_atoms": "6 Ru at 2.10–2.19 Å", "host_atoms_that_moved_over_0.3_bonds": 0, "Lowdin_charge_e": 0.61, "moment_added_to_the_cell_muB": 0.0, "atoms": ["Cl 0.00 0.00 0.00", "Ru 1.62 -0.96 0.91", "Ru -1.62 -0.97 0.91", "Ru 0.00 -0.97 -1.86", "Ru 0.01 1.37 1.70", "Ru -1.48 1.36 -0.86", "Ru 1.49 1.36 -0.86", "Ru 0.00 -0.87 3.13", "Ru -2.74 -0.87 -1.58", "Ru 2.74 -0.87 -1.58", "Ru 0.00 -3.00 1.55", "Ru -1.36 -3.00 -0.79", "Ru 1.36 -3.00 -0.79", "Ru 0.00 1.30 -3.16", "Ru -2.75 1.30 1.57", "Ru 2.76 1.30 1.57", "Ru 0.00 3.43 -1.57", "Ru -1.36 3.43 0.78", "Ru 1.37 3.43 0.78"]}}, "run_times": ["PBEsol relaxation of the host alone in the dipole's cell, with a search for lower electronic states, in our DFT code (744 atoms): 293 s on one H200.", "a search of a defect's sites and shapes, with the learned potential PET-MAD, 2 runs (256 to 744 atoms): 289 to 495 s each on 16 vCPUs (Intel Xeon).", "PBEsol relaxation of the defect in the dipole's cell, with a search for lower electronic states, in our DFT code, 3 runs (745 atoms): 217 to 230 s each on one H100.", "PBEsol single point of the host alone in the dipole's cell, on a finer mesh, in our DFT code, 2 runs (744 atoms): 91 to 172 s each on one H200.", "PBEsol single point of the defect in the dipole's cell, on a finer mesh, in our DFT code, which lacked memory, which ended unfinished: 596 s on 32 vCPUs (Intel Xeon).", "PBEsol single point of the defect in the dipole's cell, on a finer mesh, in our DFT code (745 atoms): 112 s on one H100.", "r²SCAN single point of the defect in the dipole's cell, with a search for lower electronic states, in our DFT code (745 atoms): 360 s on one H100.", "r²SCAN single point of the host alone in the dipole's cell, with a search for lower electronic states, in our DFT code (744 atoms): 313 s on one H200.", "RPBE single point of the defect in the dipole's cell, with a search for lower electronic states, in our DFT code (745 atoms): 200 s on one H100.", "RPBE single point of the host alone in the dipole's cell, with a search for lower electronic states, in our DFT code (744 atoms): 185 s on one H200.", "PBEsol relaxation of the host alone in the perfect supercell, with a search for lower electronic states, in our DFT code (256 atoms): 671 s on 16 vCPUs (AMD EPYC).", "PBEsol relaxation of the defect in the perfect supercell, with a search for lower electronic states, in our DFT code, 3 runs (257 atoms): 628 to 832 s each on 16 vCPUs (AMD EPYC).", "PBEsol single point of the host alone in the perfect supercell, on a finer mesh, in our DFT code (256 atoms): 28 s on one H200.", "PBEsol single point of the defect in the perfect supercell, on a finer mesh, in our DFT code (257 atoms): 31 s on one H100.", "r²SCAN single point of the defect in the perfect supercell, with a search for lower electronic states, in our DFT code (257 atoms): 1,347 s on 16 vCPUs (AMD EPYC).", "r²SCAN single point of the host alone in the perfect supercell, with a search for lower electronic states, in our DFT code (256 atoms): 1,040 s on 16 vCPUs (AMD EPYC).", "RPBE single point of the defect in the perfect supercell, with a search for lower electronic states, in our DFT code (257 atoms): 837 s on 16 vCPUs (Intel Xeon).", "RPBE single point of the host alone in the perfect supercell, with a search for lower electronic states, in our DFT code (256 atoms): 582 s on 16 vCPUs (AMD EPYC)."]}